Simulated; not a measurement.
{"formula": "KCa3RhO6", "space_group": "R-3c", "property": "magnetic ordering temperature, exchange couplings and magnons", "method": {"name": "r²SCAN fit to collinear orders' energies, with a classical Monte Carlo", "program": "The DFT code and UppASD 6.0.2", "known_error": "On insulators in our tests, it came within a quarter of the measured ordering temperature for 8 of 17, and was mostly too high."}, "notes": ["The couplings are from the energies of collinear orders, with the relaxed crystal held. 11 runs were made, in cells of up to 44 atoms. The k-meshes have 36 to 80 points.", "The Curie–Weiss temperature is much rougher than an ordering temperature, and can have the wrong sign where couplings compete.", "With the same couplings, quantum spins S would have mean-field and Curie–Weiss temperatures (S + 1)/S times as large as these classical ones.", "The remaining notes are on the crystal's structure and ground state.", "r²SCAN can choose the wrong magnetic order, or give one to a crystal that really has none."], "caution": "Some of these results are doubtful; see the notes after them.", "structure": {"cell": {"a": 9.143, "c": 11.927}, "sites": [["K", "6a", 0, 0, 0.25], ["Ca", "18e", 0.3648, 0, 0.25], ["Rh", "6b", 0, 0, 0], ["O", "36f", 0.0379, 0.1986, 0.4102]], "relaxed_in": "r²SCAN", "starting_structure": "a guess, made by putting other elements into a known structure and scaling its cell"}, "values": {"neel_temperature_K": null}, "ground_state": {"method": "r²SCAN", "program": "dft", "energy_above_hull_meV_per_atom": 72, "magnetic_order": "antiferromagnetic"}, "notes_on_the_results": {"notes": ["The fit is too poor for any of the figures below to be given as a value. Such a misfit comes from couplings of more than two spins, from orbitals that are filled differently in different orders, or from longer couplings than could be fitted.", "They are fitted to E = −Σ J e·e over pairs of unit vectors, so a positive J favours parallel spins. There are 4 couplings, out to 9.1 Å, which take in those of longer bonds. Of the couplings, 2 are too small to tell from none, and taken as none. The fit misses the energies by 1.4 meV per spin, where those energies span 9.2 meV per spin. The spins are Rh 2.0 μB, by the orders' net moments.", "The chief couplings in meV, each with the first atom's number of such neighbours and how their spins lie: Rh–Rh −1.01 (6 at 5.64 Å, opposed), +0.94 (6 at 6.61 Å, parallel).", "All of one atom's couplings add up to: Rh +11.7 meV. In such a sum each counts as positive where it favours this order. In the model, parallel spins lie 6.0 meV per spin above this order, with the structure held.", "In the model this order is stable against every small turn, so no spiral, canting or other order lies lower.", "In a classical Monte Carlo (UppASD) it orders at 36 K, against 45 K in mean field. The Curie–Weiss temperature is −1.6 K for these classical spins.", "Magnons, by UppASD's linear spin-wave theory without anisotropy: their band is 17 meV wide, and long waves travel at 4.8 km/s.", "The remaining notes are on the crystal's structure and ground state.", "Without a U, the gap in r²SCAN of a compound with moments on an open d shell can be several times too narrow.", "The ground state leaves out spin–orbit coupling, which is strong on Rh, and can change or remove the moments, and with them the order and any gap."]}, "run_times": {"this_property": ["r²SCAN single point, 10 runs (spin-polarised): from 12 s (22 atoms, 80 k-points) to 83 s (44 atoms, 36 k-points) on 16 vCPUs, summing to 6.0 min.", "r²SCAN single point (22 atoms, 80 k-points, spin-polarised): 31 s on 4 vCPUs (Intel Xeon).", "UppASD, classical Heisenberg Monte Carlo temperature scan with the model's ground state and spin waves (2 spins and 12 couplings per cell, supercells of some thousands of spins): 20 s on 16 vCPUs (AMD EPYC).", "Together these used 1.7 vCPU-hours."]}}